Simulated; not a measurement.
{"property": "local vibrational modes of a defect", "host": "orthorhombic Si₂N₂O", "formula": "Si2N2O", "defect": "an interstitial H paired with an interstitial H", "symbol": "H_i–H_i", "charge": "0", "space_group_of_the_host": "Cmc2_1", "series": ["Local modes of an interstitial H paired with another defect, in orthorhombic Si₂N₂O", "Local modes of H_i–H_i in orthorhombic Si₂N₂O, by charge", "Local modes of H_i–H_i(0) across hosts"], "method": "Every value is calculated by DFT, and not measured, in the plane-wave PAW program VASP 6.6.1, and is in the meta-GGA r²SCAN unless it's under another method's name. The cell has 80 sites, on the lattice of r²SCAN in our DFT code, with one mean-value k-point, a cutoff of 500 eV and the PAW files H_GW, N_GW_new, O_GW_new and Si. Each run began with a rough one in PBEsol. The form and spin that it starts from were the lowest at this charge in HSE06, in a search of many sites, shapes and spins in our DFT code, on an earlier build, in which this charge is stable for some Fermi levels. That leaves out states whose carrier spreads into the host's bands. Such a search misses a lower form in about 4% of cases. r²SCAN relaxed that start, and moved each light atom (H#2 and H#1) by ±0.02 Å along three axes. The other force constants began as the perfect supercell's in r²SCAN, with guessed springs for new bonds. Those that a local mode needs were then calculated, by further moves along it, until at least 95% of it lay along calculated moves. That analysis is by our own code. To compare methods, the screened hybrid HSE06 and the GGAs PBEsol and RPBE were each set to relax the defect in that cell, and to move it there along the highest of those modes, up to three (only the highest of a degenerate set), allowing for a small change in their shape. All keep that one lattice. Each method's own would change its values. A stretch's anharmonic levels solve Schrödinger's equation on r²SCAN's curve along that mode alone. That leaves out its coupling to bends, rotation and the neighbours' own motion, which matters most for H between two atoms or in a strong hydrogen bond. There is no dispersion term, spin–orbit coupling, temperature or zero-point expansion of the lattice.", "lab_check": "For modes of H, r²SCAN passed a check against 43 measured lines, mostly stretches, in Si, Ge, III–V and II–VI compounds and oxides. Taking the anharmonic fundamental where one is given, it was 3.3% off on average and 12% at worst, and its changes between defects in one host were 15% off, with the right sign in all 61 that were over 3%. Ten of those stretches have only a harmonic value, which was 5% too high on average. With the same anharmonic shifts, HSE06 was about 4% off (mostly too high), PBEsol 6% (mostly too low) and RPBE 3%. Over both H and heavier atoms, 45 isotope shifts were 4.6% off. Most of the measured lines were read in abstracts, reviews and tables, and no mode in a gap of the host's bands was among them.", "known_error": "In 95 defects in oxides, nitrides and other crystals with wide gaps, a cell of about twice this size changed local modes by 0.5% on average and 2.6% at most, but for one that relaxed otherwise. A 2×2×2 k-mesh changed those of about 120 defects by 0.2% on average and 3% at most. Harder PAW files at 950 eV changed 115 defects' modes by 0.5% on average and 7% at most. Moving every atom changed three defects' by at most 0.2%. A mode near a band's edge can count as local in one cell and not in another, and one can be missed if it's weakly localised, above all in a gap, or if it lies mostly on a displaced neighbour. Under 1,000 cm⁻¹ HSE06's values, which come from its forces, are now and then rough. ", "definitions": "A local mode here lies outside the perfect crystal's phonon bands (over 1% above their top, or in a gap and 2.5% clear of them), and has at least 30% of its kinetic energy on the light atoms and their neighbours. The defect's other atoms may have modes of their own, which are given apart, and only where they were calculated and lie over 2% above the bands. The point group is that of the atoms within about 3 Å of the defect, to 0.05 Å. Modes that it makes degenerate are given as one, at their mean, since the cell's shape and its k-points can split them, and can lower the point group too. Wavenumbers are harmonic unless they're called anharmonic, and are for each element's commonest isotope. Whether a mode shows in infrared absorption or Raman scattering isn't calculated. A light atom's force constants and own wavenumbers are with every other atom held, along its three principal axes, and aren't lines of a spectrum. Its quartiles are those of the wavenumbers among which its kinetic energy along that axis is shared once all atoms move. Inside the host's bands these are rough, since they rest mostly on the perfect crystal's force constants, and are no sharp lines. A small v is a vacancy.", "structure_in_r²SCAN": {"shape": "One H lies between the sites, with 1 H at 0.73 Å, 3 O at 2.35 to 2.75 Å and 2 N at 2.53 Å. One H lies between the sites, with 1 H at 0.73 Å and 2 O at 2.10 to 2.44 Å. Those two atoms are 0.73 Å apart.", "point_group": "Cs", "atoms_Å": {"H#1": "0.000 0.000 0.000", "H#2": "0.001 0.022 -0.734"}, "largest_force_left_eV/Å": 0.003}, "electrons_in_r²SCAN": {"net_spin_μB": 0, "least_gap_within_one_spin_at_the_k_point_eV": 6.25, "energies_of_other_net_spins_above_it_unrelaxed_eV": {"2 μB": 6.21}}, "top_of_the_host's_phonon_bands_in_r²SCAN": "1209 cm⁻¹, from the force constants of a perfect cell of 160 sites. Those lack the long-range field of the longest longitudinal optical waves, which may lie higher, or in a gap. Without that field a gap among the optical bands can also close, and a mode in it then isn't listed.", "local_modes": [{"r²SCAN_wavenumber_cm⁻¹": 4486, "degeneracy": 1, "lies": "271% above the host's phonon bands", "motion": "It mainly stretches H#2–H#1.", "shares_of_its_kinetic_energy": {"H#1": 0.5, "H#2": 0.5}, "moves_for_a_longest_of_1": {"H#1": "0.00 -0.03 1.00", "H#2": "0.00 0.03 -1.00"}, "changes_of_bonds_with_those_moves": {"H#1–H#2": 2.0}, "isotopes_in_r²SCAN": [{"change": "D in place of H at H#2 and H#1", "wavenumber_cm⁻¹": 3173, "shift_cm⁻¹": -1312.6, "ratio_of_H's_to_D's": 1.414}], "anharmonic_in_r²SCAN": {"fundamental_cm⁻¹": 4277, "change_from_the_harmonic_%": -4.6, "first_overtone_cm⁻¹": 8342, "fundamental_with_D_cm⁻¹": 3070, "ratio_of_H's_to_D's": 1.393, "change_in_H#2–H#1_in_Å_and_energy_in_eV": ["-0.311 4.226", "-0.155 0.650", "0.000 0.000", "0.155 0.333", "0.311 1.019", "0.466 1.796", "0.622 2.550"]}, "by_method_cm⁻¹": {"r²SCAN": 4486, "HSE06": 4494, "PBEsol": 4250, "RPBE": 4486}, "methods'_range_as_%_of_their_mean": 5.5}], "light_atoms_in_r²SCAN": [{"atom": "H#2", "neighbours_Å": {"H#1": 0.735}, "principal_axes": [{"axis": "0.00 -0.02 1.00", "force_constant_eV/Å²": 37.5, "own_wavenumber_cm⁻¹": 3183}, {"axis": "-0.51 0.86 0.02", "force_constant_eV/Å²": 1.01, "own_wavenumber_cm⁻¹": 523}, {"axis": "0.86 0.51 0.01", "force_constant_eV/Å²": 0.98, "own_wavenumber_cm⁻¹": 515}], "harmonic_zero_point_energy_saved_by_D_meV": 60}, {"atom": "H#1", "neighbours_Å": {"H#2": 0.735}, "principal_axes": [{"axis": "0.00 -0.03 1.00", "force_constant_eV/Å²": 37.9, "own_wavenumber_cm⁻¹": 3196}, {"axis": "0.97 -0.24 -0.01", "force_constant_eV/Å²": 0.85, "own_wavenumber_cm⁻¹": 480}, {"axis": "0.24 0.97 0.03", "force_constant_eV/Å²": 0.82, "own_wavenumber_cm⁻¹": 469}], "harmonic_zero_point_energy_saved_by_D_meV": 59}], "bonds_by_method_Å": {"H#1–H#2": {"r²SCAN": 0.735, "HSE06": 0.737, "PBEsol": 0.756, "RPBE": 0.734}}, "host_crystal": {"primitive_cell_Å": ["0.0000 0.0000 4.8559", "4.4423 2.7505 0.0000", "-4.4423 2.7505 0.0000"], "supercell_matrices": {"80 sites": [[0, 2, 0], [1, -1, -2], [-2, 1, 0]]}}, "run_times": ["r²SCAN relaxation, force constants and local modes, in VASP, in the small cell (82 atoms): 1,455 s on 16 vCPUs (AMD EPYC).", "HSE06 relaxation and displacements, in VASP, in the small cell (82 atoms): 460 s on 32 vCPUs (AMD EPYC).", "PBEsol relaxation and displacements, in VASP, in the small cell (82 atoms): 215 s on 16 vCPUs (Intel Xeon).", "RPBE relaxation and displacements, in VASP, in the small cell (82 atoms): 245 s on 16 vCPUs (Intel Xeon).", "r²SCAN single point at another spin, in VASP, in the small cell (82 atoms): 82 s on 16 vCPUs (Intel Xeon)."]}